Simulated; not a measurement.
{"material": "F-43m SiC(110) on P4₂/mnm CoF₂(110)", "family": "junctions of semiconductors and insulators", "design": {"substrate": "CoF2", "film": "SiC", "fit": 1}, "method": "One abrupt interface between two stoichiometric slabs in vacuum, at 0 K, with the film strained to the substrate. Indices are on the axes of each space group's standard setting. Each crystal was relaxed beforehand in r²SCAN+rVV10 in VASP. The learned potential PET-MAD ranked its faces and endings, and with D3 chose the arrangement, and but for magnetic metals and some other magnets set the film's thinning and inner displacements and each slab's far face, which DFT holds as they are. r²SCAN+rVV10 in our DFT code (PAW, 480 eV, dipole correction) relaxed up to 6 Å on each side of the interface, and the same atoms of each slab alone, for up to three pairs of endings. The values are those of the pair with the highest work of separation less the cost of its two cuts, which is the potential's less what the bare slabs gain in DFT. Band edges are those of the unstrained bulk crystals in HSE06, plus any spin–orbit shift from r²SCAN in VASP, lined up by the atoms' potentials in each slab's middle, and followed to the interface along any field there.", "check_against_measurements": {"summary": "The valence offsets were compared with published measurements on 103 pairs, whatever face was measured, and the conduction offsets on 40, many of them derived from measured gaps. They were 0.91 and 0.93 eV off (root mean square). Half of the valence offsets were within 0.38 eV, but 19 missed by over 1 eV, and the worst by 3.9 eV. Sorted afterwards, those with a face that is said to be made neutral by a partly filled plane, or with a warning of a field, did no better than predicting no change, and those with a gap of over 6 eV were about 1.2 eV off. The work and the dipole are unchecked. About a fifth of the library was added after this comparison: most of its magnets, ordered alloys and semimetals, every crystal of over 24 atoms, and those with Pr, Nd or a noble gas.", "properties": {"valence offset": {"bar": "missed, with a mean error in a change of 0.92 eV, against a bar of 0.35 and 1.76 for predicting no change", "least_change_taken_as_resolved": "0.95 eV"}, "conduction offset": {"bar": "missed, with a mean error in a change of 0.70 eV, against a bar of 0.35 and 1.42 for predicting no change", "least_change_taken_as_resolved": "0.95 eV"}}}, "known_limit": "Our DFT code often warns that a k-mesh, which is shifted off Γ, lacks the crystal's symmetry. For 107 bulk crystals with that warning, the HSE06 gaps were within 0.1 eV of VASP's. Its effect on the slabs is untested.", "warnings": ["HSE06 can miss a magnet's gap by over 1 eV. It makes those of iron(III)'s and chromium(III)'s oxides too wide, and those of manganese(II)'s compounds too narrow.", "Nothing tests how far the two crystals would react in time, or whether this interface could be grown. Other faces, endings or oxygen contents can give very different values."], "caution": "Some of these results are doubtful; see the notes after them.", "substrate": {"formula": "CoF2", "space_group": "P4_2/mnm", "lattice_lengths_A": [4.632, 4.632, 3.179], "face": "(110)", "cells_in_the_ending": 1, "outer_planes_before_relaxing": "F, Co₂F₂ at 1.3 Å, F at 2.6 Å", "on_the_relaxed_bare_face": "each element's outermost atom lies at a depth of 0.0 Å for F and 1.1 Å for Co", "space_group_note": "The group is that without the spins. The cell was relaxed in a magnetic order of lower symmetry.", "hse06_gap_eV": 4.97, "r2scan_rvv10_gap_without_spin_orbit_coupling_eV": 1.71, "spin_orbit_coupling_included": false, "bare_ionisation_energy_eV": 7.98, "bare_electron_affinity_eV": 3.02}, "film": {"formula": "SiC", "space_group": "F-43m", "lattice_lengths_A": [4.35, 4.35, 4.35], "face": "(110)", "cells_in_the_ending": 1, "outer_planes_before_relaxing": "SiC, SiC at 1.5 Å", "on_the_relaxed_bare_face": "each element's outermost atom lies at a depth of 0.0 Å for C and 0.2 Å for Si", "note": "The lattice lengths are the unstrained crystal's, and the bare levels the strained film's.", "hse06_gap_eV": 2.22, "r2scan_rvv10_gap_without_spin_orbit_coupling_eV": 1.68, "spin_orbit_coupling_included": false, "bare_ionisation_energy_eV": 6.85, "bare_electron_affinity_eV": 4.63}, "fit": "3 cells of SiC(110) on 2 of CoF₂(110), with [1-10] along [001], in 41.6 Å² and 144 atoms; the film is strained by +3.3% and +0.4% in the plane and −0.1% along its normal", "values": {"valence_offset_eV": 1.17, "conduction_offset_eV": -1.57, "work_of_separation_J_per_m2": 2.03, "shortest_distance_across_A": 1.72, "interface_dipole_eV": 0.04, "alignment": "straddling (type I), with the lower conduction edge in SiC and the higher valence edge in SiC"}, "standard_errors": {}, "definitions": {"valence_offset_eV": "The film's valence edge less the substrate's.", "conduction_offset_eV": "The film's conduction edge less the substrate's.", "work_of_separation_J_per_m2": "The energy to part the interface into two relaxed slabs, with the film still strained.", "shortest_distance_across_A": "The shortest distance between an atom of the substrate and one of the film.", "interface_dipole_eV": "How far joining raises the film's levels against the substrate's, from where a common vacuum level puts them."}, "search": ["the learned potential PET-MAD, with D3's dispersion, relaxed 32 placings, and has a work of separation of 2.29 J/m² for this one", "CoF₂ ends, before relaxing and in one cell of its face, in F, Co₂F₂ at 1.3 Å, F at 2.6 Å", "SiC ends, before relaxing and in one cell of its face, in SiC, SiC at 1.5 Å", "the potential has no spin, and was given Zn in place of Co"], "other_endings": [], "bonding": "shortest distance across 1.72 Å (Si–F, the film's atom first); contacts within 1.17 times their covalent radii and 0.7 Å of both atoms' shortest: Si–F 7.2 per nm² at 1.72–1.73 Å, C–Co 4.8 per nm² at 2.04–2.10 Å", "magnetism": ["bulk CoF₂ is antiferromagnetic, with 2.7 µB on Co, which came lowest from 7 collinear starts in VASP's r²SCAN before it was relaxed; longer and non-collinear orders weren't tried, and the real crystal's may differ", "in our DFT code's spheres, which differ from VASP's, its magnetic atoms nearest the interface have 2.4 to 2.5 µB on Co, against 2.6 µB on Co at the bare face; inside the slab they have 2.6 µB on Co", "CoF₂'s cells are counted as magnetic ones, and its slab's moments needn't cancel", "with spins started as in the bulk, the joined cell has 0.3 µB, and its parts 0.0"], "moments_of_the_structures_atoms_bohr_magnetons": [-0.09, 2.55, -2.56, 0.04, 0.04, -0.0, -0.01, 2.58, -2.58, 0.02, 0.02, -0.03, -0.03, 2.58, -2.58, 0.02, 0.02, -0.02, -0.02, 2.58, -2.58, 0.02, 0.02, -0.02, -0.02, 2.56, -2.58, 0.02, 0.03, -0.02, -0.04, 2.55, -2.43, 0.06, 0.01, -0.03, -0.09, 2.55, -2.56, 0.04, 0.04, -0.0, -0.01, 2.58, -2.58, 0.02, 0.02, -0.03, -0.03, 2.58, -2.58, 0.02, 0.02, -0.02, -0.02, 2.58, -2.58, 0.02, 0.02, -0.02, -0.01, 2.57, -2.57, 0.04, 0.02, -0.08, -0.09, 2.39, -2.47, 0.04, 0.04, -0.0, -0.0, 0.0, 0.0, 0.0, 0.0, 0.0, -0.0, 0.0, 0.0, 0.0, -0.0, 0.0, 0.0, 0.0, -0.0, 0.0, 0.0, 0.0, 0.0, 0.01, 0.0, -0.0, -0.0, 0.06, 0.0, 0.0, -0.0, 0.0, 0.0, -0.0, -0.0, 0.0, 0.0, -0.0, -0.0, 0.0, 0.0, -0.0, -0.0, 0.0, 0.0, -0.0, -0.0, 0.01, 0.0, 0.01, 0.0, 0.09, -0.0, 0.0, -0.0, -0.0, -0.0, 0.0, -0.0, -0.0, -0.0, 0.0, -0.0, -0.0, -0.0, -0.0, -0.0, -0.0, -0.0, 0.0, -0.0, -0.0, -0.0, 0.0, -0.0, -0.02], "structure": {"cell_A": [[3.179, 0.0, 0.0], [0.0, 13.1, 0.0], [0.0, 0.0, 51.2]], "symbols": "F Co Co F F F F Co Co F F F F Co Co F F F F Co Co F F F F Co Co F F F F Co Co F F F F Co Co F F F F Co Co F F F F Co Co F F F F Co Co F F F F Co Co F F F F Co Co F F F Si C Si C Si C Si C Si C Si C Si C Si C Si C Si C Si C Si C Si C Si C Si C Si C Si C Si C Si C Si C Si C Si C Si C Si C Si C Si C Si C Si C Si C Si C Si C Si C Si C Si C Si C Si C", "substrate_atoms": 72, "positions_from_the_learned_potential_A": [[0.0, 13.1, 6.83], [0.0, 3.28, 8.19], [1.59, 0.0, 7.95], [1.59, 2.07, 7.98], [1.59, 4.49, 8.0], [0.0, 0.01, 9.39], [0.0, 3.27, 10.15], [3.18, 13.1, 11.38], [1.59, 3.27, 11.46], [1.59, 5.26, 11.42], [1.59, 1.29, 11.42], [0.0, 3.28, 12.71], [0.0, 0.0, 13.41], [0.0, 3.28, 14.7], [1.59, 0.0, 14.7], [1.59, 1.99, 14.7], [1.59, 4.56, 14.7], [0.0, 0.0, 15.99], [0.0, 3.28, 16.69], [0.0, 0.0, 17.98], [1.59, 3.28, 17.98], [1.59, 5.26, 17.98], [1.59, 1.29, 17.98], [0.0, 3.28, 19.26], [0.0, 0.0, 19.96], [3.13, 3.3, 21.2], [1.62, 0.01, 21.18], [1.56, 2.0, 21.34], [1.53, 4.5, 21.41], [0.08, 0.05, 22.5], [3.04, 3.11, 23.35], [0.36, 12.71, 24.37], [1.45, 2.91, 24.4], [1.14, 4.99, 24.7], [1.75, 1.0, 24.62], [0.62, 2.9, 26.26], [0.0, 6.55, 6.83], [0.0, 9.83, 8.19], [1.59, 6.55, 7.95], [1.59, 8.62, 7.98], [1.59, 11.04, 8.0], [0.0, 6.56, 9.39], [0.0, 9.82, 10.15], [3.18, 6.55, 11.38], [1.59, 9.82, 11.46], [1.59, 11.81, 11.42], [1.59, 7.84, 11.42], [0.0, 9.83, 12.71], [0.0, 6.55, 13.41], [0.0, 9.83, 14.7], [1.59, 6.55, 14.7], [1.59, 8.54, 14.7], [1.59, 11.11, 14.7], [0.0, 6.55, 15.99], [0.0, 9.83, 16.69], [0.0, 6.55, 17.98], [1.59, 9.83, 17.98], [1.59, 11.81, 17.98], [1.59, 7.84, 17.98], [0.0, 9.83, 19.26], [0.0, 6.55, 19.96], [3.17, 9.8, 21.22], [1.52, 6.55, 21.38], [1.58, 8.63, 21.45], [1.6, 11.1, 21.39], [3.09, 6.54, 22.56], [0.5, 9.41, 24.55], [2.69, 5.61, 25.78], [2.09, 9.87, 25.56], [2.02, 11.51, 24.27], [0.67, 7.27, 26.21], [0.57, 11.76, 26.27], [2.25, 6.2, 44.16], [0.66, 6.98, 44.37], [0.66, 8.15, 42.93], [2.25, 4.84, 42.9], [2.25, 5.98, 41.33], [0.66, 7.06, 41.35], [0.66, 8.15, 39.81], [2.25, 4.86, 39.81], [2.25, 5.97, 38.28], [0.66, 7.05, 38.28], [0.66, 8.16, 36.74], [2.25, 4.87, 36.74], [2.25, 5.97, 35.21], [0.66, 7.05, 35.21], [0.66, 8.16, 33.67], [2.25, 4.87, 33.67], [2.25, 5.98, 32.14], [0.66, 7.06, 32.13], [0.66, 8.17, 30.59], [2.25, 4.88, 30.6], [2.26, 5.97, 29.05], [0.66, 7.04, 29.04], [0.65, 8.24, 27.61], [2.29, 4.8, 27.56], [2.25, 1.83, 44.16], [0.66, 2.62, 44.37], [0.66, 3.79, 42.93], [2.25, 0.47, 42.9], [2.25, 1.61, 41.33], [0.66, 2.69, 41.35], [0.66, 3.79, 39.81], [2.25, 0.5, 39.81], [2.25, 1.61, 38.28], [0.66, 2.68, 38.28], [0.66, 3.79, 36.74], [2.25, 0.5, 36.74], [2.25, 1.61, 35.21], [0.66, 2.68, 35.21], [0.66, 3.79, 33.67], [2.25, 0.5, 33.67], [2.25, 1.6, 32.14], [0.66, 2.69, 32.15], [0.66, 3.79, 30.63], [2.25, 0.5, 30.64], [2.25, 1.59, 29.07], [0.67, 2.67, 29.12], [0.7, 3.81, 27.69], [2.24, 0.48, 27.66], [2.25, 10.56, 44.16], [0.66, 11.35, 44.37], [0.66, 12.52, 42.93], [2.25, 9.2, 42.9], [2.25, 10.34, 41.33], [0.66, 11.42, 41.35], [0.66, 12.52, 39.81], [2.25, 9.23, 39.81], [2.25, 10.34, 38.28], [0.66, 11.42, 38.28], [0.66, 12.52, 36.74], [2.25, 9.24, 36.74], [2.25, 10.34, 35.21], [0.66, 11.42, 35.21], [0.66, 12.52, 33.67], [2.25, 9.24, 33.67], [2.25, 10.34, 32.12], [0.66, 11.41, 32.14], [0.66, 12.52, 30.61], [2.25, 9.24, 30.57], [2.24, 10.36, 29.01], [0.65, 11.41, 29.05], [0.65, 12.72, 27.66], [2.23, 9.2, 27.48]], "relaxed_positions_A": [[0.0, 13.1, 6.83], [0.0, 3.28, 8.19], [1.59, 0.0, 7.95], [1.59, 2.07, 7.98], [1.59, 4.49, 8.0], [0.0, 0.01, 9.39], [0.0, 3.27, 10.15], [3.18, 13.1, 11.38], [1.59, 3.27, 11.46], [1.59, 5.26, 11.42], [1.59, 1.29, 11.42], [0.0, 3.28, 12.71], [0.0, 0.0, 13.41], [0.0, 3.28, 14.7], [1.59, 0.0, 14.7], [1.59, 1.99, 14.7], [1.59, 4.56, 14.7], [0.0, 0.0, 15.99], [0.0, 3.28, 16.69], [0.0, 0.0, 17.98], [1.59, 3.28, 17.98], [1.59, 5.26, 17.98], [1.59, 1.29, 17.98], [0.0, 3.28, 19.26], [0.0, 0.0, 19.96], [3.16, 3.29, 21.21], [1.62, 0.01, 21.21], [1.58, 1.99, 21.18], [1.57, 4.53, 21.3], [0.05, 0.06, 22.45], [3.13, 3.06, 23.2], [0.17, 12.92, 24.41], [1.58, 3.05, 24.38], [1.02, 5.04, 24.5], [1.74, 1.11, 24.43], [0.25, 2.91, 25.95], [0.0, 6.55, 6.83], [0.0, 9.83, 8.19], [1.59, 6.55, 7.95], [1.59, 8.62, 7.98], [1.59, 11.04, 8.0], [0.0, 6.56, 9.39], [0.0, 9.82, 10.15], [3.18, 6.55, 11.38], [1.59, 9.82, 11.46], [1.59, 11.81, 11.42], [1.59, 7.84, 11.42], [0.0, 9.83, 12.71], [0.0, 6.55, 13.41], [0.0, 9.83, 14.7], [1.59, 6.55, 14.7], [1.59, 8.54, 14.7], [1.59, 11.11, 14.7], [0.0, 6.55, 15.99], [0.0, 9.83, 16.69], [0.0, 6.55, 17.98], [1.59, 9.83, 17.98], [1.59, 11.81, 17.98], [1.59, 7.84, 17.98], [0.0, 9.83, 19.26], [0.0, 6.55, 19.96], [3.19, 9.8, 21.29], [1.54, 6.54, 21.38], [1.59, 8.6, 21.4], [1.6, 11.08, 21.32], [3.11, 6.61, 22.57], [0.27, 9.46, 24.21], [2.51, 5.72, 25.52], [1.87, 9.98, 25.28], [1.8, 11.68, 24.13], [0.49, 7.29, 25.92], [0.33, 11.62, 26.06], [2.01, 6.17, 43.91], [0.42, 6.96, 44.12], [0.42, 8.13, 42.68], [2.01, 4.81, 42.66], [2.01, 5.95, 41.08], [0.42, 7.03, 41.1], [0.42, 8.13, 39.57], [2.01, 4.84, 39.57], [2.01, 5.95, 38.03], [0.42, 7.02, 38.03], [0.42, 8.13, 36.5], [2.01, 4.84, 36.5], [2.01, 5.95, 34.96], [0.42, 7.02, 34.96], [0.42, 8.13, 33.42], [2.01, 4.84, 33.42], [2.01, 5.95, 31.89], [0.42, 7.03, 31.88], [0.41, 8.13, 30.34], [2.0, 4.86, 30.34], [2.0, 5.96, 28.78], [0.41, 7.03, 28.77], [0.42, 8.26, 27.35], [2.01, 4.8, 27.28], [2.01, 1.8, 43.91], [0.42, 2.59, 44.12], [0.42, 3.76, 42.68], [2.01, 0.44, 42.66], [2.01, 1.58, 41.08], [0.42, 2.66, 41.1], [0.42, 3.76, 39.57], [2.01, 0.47, 39.57], [2.01, 1.58, 38.03], [0.42, 2.66, 38.03], [0.42, 3.76, 36.5], [2.01, 0.47, 36.5], [2.01, 1.58, 34.96], [0.42, 2.66, 34.96], [0.42, 3.76, 33.42], [2.01, 0.47, 33.42], [2.01, 1.58, 31.89], [0.42, 2.67, 31.89], [0.42, 3.77, 30.36], [2.01, 0.48, 30.37], [2.01, 1.57, 28.79], [0.42, 2.65, 28.83], [0.4, 3.82, 27.4], [2.0, 0.42, 27.37], [2.01, 10.54, 43.91], [0.42, 11.32, 44.12], [0.42, 12.49, 42.68], [2.01, 9.18, 42.66], [2.01, 10.32, 41.08], [0.42, 11.4, 41.1], [0.42, 12.49, 39.57], [2.01, 9.2, 39.57], [2.01, 10.31, 38.03], [0.42, 11.39, 38.03], [0.42, 12.5, 36.5], [2.01, 9.21, 36.5], [2.01, 10.31, 34.96], [0.42, 11.39, 34.96], [0.42, 12.5, 33.42], [2.01, 9.21, 33.42], [2.01, 10.31, 31.88], [0.42, 11.38, 31.89], [0.42, 12.49, 30.37], [2.0, 9.2, 30.33], [2.0, 10.32, 28.77], [0.41, 11.37, 28.83], [0.4, 12.62, 27.45], [2.0, 9.2, 27.22]], "largest_force_eV_per_A": 0.096}, "notes_on_the_results": {"warnings": ["Alone, the slab of CoF₂ has states deep in its gap, as a face that isn't fully reconstructed does. Its bare levels, the dipole and the work may therefore be far from a real surface's, and so may the line-up where the crystals hardly bond.", "Alone, the slab of SiC has states deep in its gap, as a face that isn't fully reconstructed does. Its bare levels, the dipole and the work may therefore be far from a real surface's, and so may the line-up where the crystals hardly bond.", "The joined cell has next to no gap in r²SCAN, so the offsets depend on how the states there are filled.", "CoF₂'s d shells can be filled in several ways of nearly equal energy, and no lower one was sought, in the bulk or in a slab. Its gap and the work are less sure for that.", "The joined cell has rearranged, moving an atom of F in CoF₂ by 1.9 Å, and another search could end elsewhere.", "The crystals have begun to react or mix, and the values include that. These atoms have lost at least half of their shortest bonds to their own crystal, and are bonded to the other: 1 F of CoF₂ (from Co to Si)."]}, "run_times": ["structure search with the learned potential PET-MAD and D3 (144 atoms): 359 s on 16 vCPUs (AMD EPYC).", "r²SCAN+rVV10 potentials and edges of a bulk crystal in our DFT code, 2 runs (2 to 6 atoms): 6 s each on 16 vCPUs (AMD EPYC, Intel Xeon).", "HSE06 band edges of a bulk crystal in our DFT code, 2 runs (2 to 6 atoms): 8 s each on 16 vCPUs (AMD EPYC, Intel Xeon).", "r²SCAN+rVV10 relaxation of a slab in our DFT code, 5 runs (72 to 144 atoms): 63 to 4,100 s each on 16 vCPUs (Intel Xeon).", "r²SCAN+rVV10 single point of a slab in our DFT code, 3 runs (72 to 144 atoms): 79 to 2,092 s each on 16 vCPUs (Intel Xeon)."]}